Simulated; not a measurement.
{"series": "Substitutional Cr at the 1/2⟨111⟩ edge dislocation in bcc elements", "what_changes": "the host", "about": "These values are gathered from the members' own records, and the series may have further members that aren't given here. A pair of members is compared in the methods that have both. The methods disagree on it if two put it in opposite orders, each by more than any stated margin, and it's otherwise too close to tell if one is within that margin. Signs are counted likewise. A percentage is null where the mean size is within the margin. Agreement between methods doesn't show that they're right.", "quantities": [{"quantity": "the binding energy at the best place found, in eV (positive for attraction)", "methods_and_checks": ["Plane-wave PAW DFT, on periodic arrays of dislocations 1 to 4 nm apart. PBEsol relaxed the structures, or RPBE those of Fe, Co and Ni, and the other methods are single points. This kind of calculation narrowly missed its check against measurements. r²SCAN gave 9 of 13 bindings within a factor of 1.5 (median error 18%), while H in Al, N in Fe, O in Ta and Ag in Al were 36 to 70% too weak. Differences between like cases had 13 of 16 signs right, but a median error of 53%, where 50% was allowed. That covers only the hosts Al, Fe, Ni, Cu, Ag, Ta and W."], "members": [{"member": "Fe", "note": "Its record lists doubts.", "RPBE": -0.04, "r²SCAN": 0.04}, {"member": "Nb", "note": "Its record lists doubts.", "PBEsol": 0.59, "r²SCAN": 0.45, "RPBE": 0.52}, {"member": "Mo", "PBEsol": 0.72, "r²SCAN": 0.72, "RPBE": 0.65}, {"member": "Ta", "PBEsol": 0.62, "r²SCAN": 0.59, "RPBE": 0.56}, {"member": "W", "PBEsol": 0.94, "r²SCAN": 0.94, "RPBE": 0.85}], "agreement": {"margin": 0.03, "r²SCAN against RPBE": {"on_each_member's_sign": {"agree": 4, "disagree": 1}, "on_each_pair's_order": {"agree": 10, "disagree": 0}, "mean_difference": 0.04, "mean_absolute_difference_as_percent_of_the_mean_size": 13.0, "mean_absolute_difference_in_changes_between_members_as_percent_of_their_mean_size": 19.4}, "PBEsol against RPBE": {"on_each_member's_sign": {"agree": 4, "disagree": 0}, "on_each_pair's_order": {"agree": 5, "disagree": 0, "too_close_to_tell": 1}, "mean_difference": 0.0725, "mean_absolute_difference_as_percent_of_the_mean_size": 11.2, "mean_absolute_difference_in_changes_between_members_as_percent_of_their_mean_size": 8.3}}}]}